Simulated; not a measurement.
{"material": "P4₂/mnm ZnF₂(101) on P-3m1 GeSb₄Te₇(0001)", "family": "junctions of semiconductors and insulators", "design": {"substrate": "GeSb4Te7", "film": "ZnF2", "fit": 1}, "method": "Our DFT code. r²SCAN+rVV10 with PAW at 480 eV and a dipole correction, on two stoichiometric slabs that meet at one interface, in vacuum. A metal's slab is about 12 Å thick, and another's about 18 to 22 Å, or less in the densest crystals. The learned potential PET-MAD, with D3, thins the strained film, relaxes each slab's far face, and searches the placings of a few stored endings. It moves a magnetic metal, and some other magnets, only as a whole, and those thin as a usual metal does. For up to three pairs of endings, DFT then relaxes up to 6 Å on each side of the interface, with the rest of the film rigid, and the same atoms of each slab alone. The values are those of the pair with the highest work of separation less the cost of its two cuts, which is the potential's less what the bare slabs gain in DFT. Band edges are the unstrained bulk crystals' in HSE06, plus spin–orbit shifts from r²SCAN in VASP where an element is as heavy as Cu (in a magnet, only with Se, Br, Te or I). They are lined up by the atoms' potentials in each slab's middle, and followed to the interface along any field there. Where a metal's carriers enter r²SCAN's own bands, they are read just behind the relaxed atoms. The crystals were relaxed once beforehand in VASP's r²SCAN+rVV10, and PET-MAD ranked their faces.", "check_against_measurements": {"summary": "The valence offsets were compared with published measurements on 103 pairs, whatever face was measured, and the conduction offsets on 40, many of them derived from measured gaps. They were 0.91 and 0.93 eV off (root mean square). Half of the valence offsets were within 0.38 eV, but 19 missed by over 1 eV, and the worst by 3.9 eV. Sorted afterwards, those with a face that is said to be made neutral by a partly filled plane, or with a warning of a field, did no better than predicting no change, and those with a gap of over 6 eV were about 1.2 eV off. The work and the dipole are unchecked. About a fifth of the library was added after this comparison: most of its magnets, ordered alloys and semimetals, every crystal of over 24 atoms, and those with Pr, Nd or a noble gas.", "properties": {"valence offset": {"bar": "missed, with a mean error in a change of 0.92 eV, against a bar of 0.35 and 1.76 for predicting no change", "least_change_taken_as_resolved": "0.95 eV"}, "conduction offset": {"bar": "missed, with a mean error in a change of 0.70 eV, against a bar of 0.35 and 1.42 for predicting no change", "least_change_taken_as_resolved": "0.95 eV"}}}, "no_result": "The electrons did not reach self-consistency.", "run_times": ["r²SCAN+rVV10 potentials and edges of a bulk crystal in our DFT code, 2 runs (6 to 12 atoms): 5 to 17 s each on 16 vCPUs (AMD EPYC).", "HSE06 band edges of a bulk crystal in our DFT code, 2 runs (6 to 12 atoms): 7 to 36 s each on 16 vCPUs (AMD EPYC).", "structure search with the learned potential PET-MAD and D3 (252 atoms): 603 s on 16 vCPUs (AMD EPYC)."]}